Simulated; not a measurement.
{"material": "R-3c IrF₃(10-14) on Fd-3m Lu₂Sn₂O₇(110)", "family": "junctions of semiconductors and insulators", "design": {"substrate": "Lu2Sn2O7", "film": "IrF3", "fit": 1}, "method": "One abrupt interface between two stoichiometric slabs in vacuum, at 0 K, with the film strained to the substrate. Indices are on the axes of each space group's standard setting. Each crystal was relaxed beforehand in r²SCAN+rVV10 in VASP. The learned potential PET-MAD ranked its faces and endings, and with D3 chose the arrangement, and but for magnetic metals and some other magnets set the film's thinning and inner displacements and each slab's far face, which DFT holds as they are. r²SCAN+rVV10 in our DFT code (PAW, 480 eV, dipole correction) relaxed up to 6 Å on each side of the interface, and the same atoms of each slab alone, for up to three pairs of endings. The values are those of the pair with the highest work of separation less the cost of its two cuts, which is the potential's. Band edges are those of the unstrained bulk crystals in HSE06, plus any spin–orbit shift from r²SCAN in VASP, lined up by the atoms' potentials in each slab's middle, and followed to the interface along any field there.", "check_against_measurements": {"summary": "The valence offsets were compared with published measurements on 103 pairs, whatever face was measured, and the conduction offsets on 40, many of them derived from measured gaps. They were 0.91 and 0.93 eV off (root mean square). Half of the valence offsets were within 0.38 eV, but 19 missed by over 1 eV, and the worst by 3.9 eV. Sorted afterwards, those with a face that is said to be made neutral by a partly filled plane, or with a warning of a field, did no better than predicting no change, and those with a gap of over 6 eV were about 1.2 eV off. The work and the dipole are unchecked. About a fifth of the library was added after this comparison: most of its magnets, ordered alloys and semimetals, every crystal of over 24 atoms, and those with Pr, Nd or a noble gas.", "properties": {"valence offset": {"bar": "missed, with a mean error in a change of 0.92 eV, against a bar of 0.35 and 1.76 for predicting no change", "least_change_taken_as_resolved": "0.95 eV"}, "conduction offset": {"bar": "missed, with a mean error in a change of 0.70 eV, against a bar of 0.35 and 1.42 for predicting no change", "least_change_taken_as_resolved": "0.95 eV"}}}, "warnings": ["The 4f electrons of Lu are held in the core, as for a trivalent atom, by pslibrary's PAW files with an added f projector that was set by agreement with VASP.", "Nothing tests whether the two crystals would react, or whether this interface could be grown. Other faces, endings or oxygen contents can give very different values."], "caution": "Some of these results are doubtful; see the notes after them.", "substrate": {"formula": "Lu2Sn2O7", "space_group": "Fd-3m", "lattice_lengths_A": [10.24, 10.24, 10.24], "face": "(110)", "cells_in_the_ending": 1, "outer_planes_before_relaxing": "LuSnO₂, O₂ at 0.5 Å, Lu₂Sn₂O₆ at 2.0 Å", "hse06_gap_eV": 4.45, "r2scan_rvv10_gap_without_spin_orbit_coupling_eV": 3.46, "spin_orbit_coupling_included": true, "bare_ionisation_energy_eV": 7.24, "bare_electron_affinity_eV": 2.78}, "film": {"formula": "IrF3", "space_group": "R-3c", "lattice_lengths_A": [4.888, 4.888, 13.604], "face": "(10-14)", "cells_in_the_ending": 1, "outer_planes_before_relaxing": "F₂, Ir₂F₂ at 0.9 Å, F₂ at 1.7 Å, F₂ at 2.7 Å", "note": "The lattice lengths are the unstrained crystal's, and the bare levels the strained film's.", "hse06_gap_eV": 3.23, "r2scan_rvv10_gap_without_spin_orbit_coupling_eV": 1.74, "spin_orbit_coupling_included": true, "bare_ionisation_energy_eV": 7.8, "bare_electron_affinity_eV": 4.57}, "fit": "2 cells of IrF₃(10-14) on 1 of Lu₂Sn₂O₇(110), with [20-2-1] along [1-10], in 74.1 Å² and 222 atoms; the film is strained by +4.7% and +0.0% in the plane and −3.0% along its normal", "values": {"valence_offset_eV": 1.31, "conduction_offset_eV": 0.09, "work_of_separation_J_per_m2": 2.15, "shortest_distance_across_A": 1.99, "interface_dipole_eV": 1.87, "alignment": "between types I and II, as the two conduction edges are nearly level"}, "standard_errors": {}, "definitions": {"valence_offset_eV": "The film's valence edge less the substrate's.", "conduction_offset_eV": "The film's conduction edge less the substrate's.", "work_of_separation_J_per_m2": "The energy to part the interface into two relaxed slabs, with the film still strained.", "shortest_distance_across_A": "The shortest distance between an atom of the substrate and one of the film.", "interface_dipole_eV": "How far joining raises the film's levels against the substrate's, from where a common vacuum level puts them."}, "search": ["the learned potential PET-MAD, with D3's dispersion, relaxed 32 placings of 3 pairs of endings, and has a work of separation of 2.09 J/m² for this one", "Lu₂Sn₂O₇ ends, before relaxing and in one cell of its face, in LuSnO₂, O₂ at 0.5 Å, Lu₂Sn₂O₆ at 2.0 Å", "IrF₃ ends, before relaxing and in one cell of its face, in F₂, Ir₂F₂ at 0.9 Å, F₂ at 1.7 Å, F₂ at 2.7 Å"], "other_endings": ["in the same DFT with IrF₃ ending in F, F at 0.9 Å, Ir₂F₂ at 1.8 Å, F₂ at 2.7 Å, which ranks 0.59 J/m² behind: valence offset +0.44 eV, conduction offset −0.78 eV, dipole +1.67 eV and work of separation 1.66 J/m² (its joined cell's furthest atom, of O, moved 1.54 Å; less sure, for a field in a slab, next to no gap in the joined cell, states deep in a bare slab's gap and a rearranged joined cell)"], "bonding": "shortest distance across 1.99 Å (Ir–O, the film's atom first); contacts within 1.17 times their covalent radii and 0.7 Å of both atoms' shortest: Ir–O 5.4 per nm² at 1.99–2.06 Å, F–Sn 4.0 per nm² at 2.05–2.29 Å, F–Lu 4.0 per nm² at 2.14–2.40 Å", "structure": {"cell_A": [[7.241, 0.0, 0.0], [0.0, 10.24, 0.0], [0.0, 0.0, 50.4]], "symbols": "O O Lu Sn O O Lu Lu Sn Sn O O O O O O O O O O Lu Lu Sn Sn O O O O Lu Lu Sn Sn O O O O O O O O O O Lu Lu Sn Sn O O O O Lu Lu Sn Sn O O O O O O O O O O Lu Lu Sn Sn O O O O Lu Lu Sn Sn O O O O O O O O O O Lu Lu Sn Sn O O O O Lu Lu Sn Sn O O O O O O O O Lu Sn O O F F Ir Ir F F F F F F Ir Ir F F F F F F Ir Ir F F F F F F Ir Ir F F F F F F Ir Ir F F F F F F Ir Ir F F F F F F Ir Ir F F F F F F Ir Ir F F F F F F Ir Ir F F F F F F Ir Ir F F F F F F Ir Ir F F F F F F Ir Ir F F F F F F Ir Ir F F F F F F Ir Ir F F F F", "substrate_atoms": 110, "positions_from_the_learned_potential_A": [[5.52, 7.59, 6.74], [1.72, 7.59, 6.74], [3.62, 8.93, 7.05], [7.24, 8.69, 6.94], [1.47, 10.15, 7.08], [5.76, 10.15, 7.08], [1.82, 6.45, 8.75], [5.42, 6.45, 8.75], [1.73, 1.21, 8.6], [5.51, 1.21, 8.6], [3.62, 7.94, 8.84], [7.24, 5.31, 8.8], [7.24, 2.2, 8.53], [3.62, 0.84, 8.09], [7.24, 8.06, 8.81], [3.62, 5.1, 8.59], [1.66, 0.01, 10.23], [2.06, 2.61, 10.05], [5.17, 2.61, 10.05], [5.58, 0.01, 10.23], [7.24, 3.9, 10.36], [3.62, 8.85, 10.74], [0.0, 9.01, 10.55], [3.62, 3.92, 10.28], [5.68, 7.73, 10.86], [5.18, 5.11, 10.79], [2.05, 5.11, 10.79], [1.56, 7.73, 10.86], [5.41, 1.36, 12.31], [1.83, 1.36, 12.3], [5.45, 6.37, 12.35], [1.79, 6.37, 12.35], [7.24, 2.58, 12.28], [3.62, 0.04, 12.38], [3.62, 7.31, 12.38], [7.24, 5.46, 12.36], [3.62, 2.96, 12.24], [0.0, 9.95, 12.32], [5.19, 5.12, 13.91], [5.67, 7.68, 13.91], [1.57, 7.68, 13.91], [2.05, 5.12, 13.91], [3.62, 8.96, 14.15], [0.0, 3.84, 14.15], [3.62, 3.84, 14.15], [0.0, 8.96, 14.15], [2.05, 2.56, 14.39], [1.57, 0.0, 14.39], [5.67, 10.24, 14.39], [5.19, 2.56, 14.39], [1.81, 6.4, 15.96], [5.43, 6.4, 15.96], [1.81, 1.28, 15.96], [5.43, 1.28, 15.96], [3.62, 7.68, 15.96], [0.0, 5.12, 15.96], [0.0, 2.22, 15.96], [3.62, 0.34, 15.96], [0.0, 8.02, 15.96], [3.62, 4.78, 15.96], [1.57, 0.0, 17.53], [2.05, 2.56, 17.53], [5.19, 2.56, 17.53], [5.67, 0.0, 17.53], [0.0, 3.84, 17.77], [3.62, 8.96, 17.77], [0.0, 8.96, 17.77], [3.62, 3.84, 17.77], [5.67, 7.68, 18.01], [5.19, 5.12, 18.01], [2.05, 5.12, 18.01], [1.57, 7.68, 18.01], [5.42, 1.29, 19.61], [1.82, 1.29, 19.55], [5.43, 6.4, 19.56], [1.81, 6.4, 19.58], [7.24, 2.54, 19.58], [3.62, 10.24, 19.59], [3.62, 7.34, 19.59], [0.0, 5.48, 19.55], [3.62, 2.89, 19.63], [0.01, 9.87, 19.6], [5.18, 5.05, 21.03], [5.68, 7.67, 21.13], [1.57, 7.68, 21.18], [2.08, 5.07, 21.06], [3.62, 8.93, 21.39], [7.24, 3.89, 21.4], [3.63, 3.85, 21.51], [0.0, 8.95, 21.42], [2.03, 2.61, 21.74], [1.57, 10.24, 21.7], [5.69, 0.0, 21.7], [5.16, 2.56, 21.81], [1.86, 6.21, 23.28], [5.37, 6.28, 23.02], [1.77, 1.32, 23.21], [5.46, 1.23, 23.31], [3.66, 7.81, 23.25], [0.0, 5.3, 22.89], [7.22, 2.12, 23.37], [3.63, 0.37, 23.2], [7.19, 8.17, 23.28], [3.63, 4.93, 23.24], [2.03, 0.75, 25.08], [5.66, 10.02, 25.03], [3.38, 9.13, 24.92], [6.96, 8.33, 25.2], [5.92, 6.55, 25.15], [1.72, 7.57, 25.2], [4.47, 2.39, 43.66], [0.86, 4.89, 43.65], [0.11, 6.2, 42.49], [3.73, 6.2, 42.49], [1.9, 1.97, 42.58], [5.53, 5.31, 42.59], [2.89, 4.53, 41.62], [6.51, 2.75, 41.62], [0.36, 5.36, 40.71], [3.98, 1.92, 40.71], [3.26, 3.63, 39.87], [6.88, 3.65, 39.87], [5.06, 4.51, 39.89], [1.44, 2.77, 39.89], [6.16, 1.96, 39.04], [2.54, 5.32, 39.04], [3.64, 2.77, 38.08], [0.02, 4.5, 38.08], [6.54, 6.2, 37.27], [2.91, 6.2, 37.27], [1.1, 1.94, 37.27], [4.72, 5.33, 37.27], [2.19, 4.5, 36.46], [5.81, 2.77, 36.47], [6.94, 5.33, 35.5], [3.32, 1.94, 35.5], [2.59, 3.64, 34.7], [6.22, 3.64, 34.7], [4.41, 4.5, 34.7], [0.78, 2.77, 34.7], [5.49, 1.94, 33.89], [1.87, 5.33, 33.89], [3.0, 2.77, 32.93], [6.62, 4.5, 32.93], [5.9, 6.2, 32.13], [2.27, 6.2, 32.13], [0.47, 1.94, 32.13], [4.08, 5.33, 32.13], [1.55, 4.5, 31.32], [5.17, 2.77, 31.32], [6.32, 5.27, 30.38], [2.71, 1.98, 30.39], [1.95, 3.62, 29.48], [5.56, 3.63, 29.46], [3.75, 4.5, 29.44], [0.13, 2.76, 29.45], [4.85, 2.04, 28.41], [1.31, 5.23, 28.49], [2.3, 2.73, 27.66], [5.92, 4.54, 27.66], [5.3, 0.95, 26.69], [1.6, 0.93, 27.0], [7.09, 1.82, 26.62], [3.54, 5.56, 26.51], [1.27, 5.06, 25.33], [4.8, 2.19, 25.13], [4.47, 7.51, 43.66], [0.86, 10.01, 43.65], [0.11, 1.08, 42.49], [3.73, 1.08, 42.49], [1.9, 7.09, 42.58], [5.53, 0.19, 42.59], [2.89, 9.65, 41.62], [6.51, 7.87, 41.62], [0.36, 0.24, 40.71], [3.98, 7.04, 40.71], [3.26, 8.75, 39.87], [6.88, 8.77, 39.87], [5.06, 9.63, 39.89], [1.44, 7.89, 39.89], [6.16, 7.08, 39.04], [2.54, 0.2, 39.04], [3.64, 7.89, 38.08], [0.02, 9.62, 38.08], [6.54, 1.08, 37.27], [2.91, 1.07, 37.27], [1.1, 7.06, 37.27], [4.72, 0.21, 37.27], [2.19, 9.62, 36.46], [5.81, 7.89, 36.47], [6.94, 0.21, 35.5], [3.32, 7.06, 35.5], [2.59, 8.76, 34.7], [6.22, 8.76, 34.7], [4.41, 9.62, 34.7], [0.78, 7.89, 34.7], [5.49, 7.06, 33.89], [1.87, 0.21, 33.89], [3.0, 7.89, 32.93], [6.62, 9.62, 32.93], [5.9, 1.08, 32.13], [2.27, 1.07, 32.13], [0.47, 7.06, 32.13], [4.08, 0.21, 32.13], [1.55, 9.62, 31.32], [5.17, 7.89, 31.32], [6.25, 0.25, 30.34], [2.61, 7.04, 30.34], [1.93, 8.78, 29.6], [5.54, 8.76, 29.6], [3.74, 9.63, 29.59], [0.12, 7.93, 29.64], [4.83, 6.96, 28.94], [1.28, 0.36, 28.94], [2.43, 7.86, 27.89], [6.0, 9.74, 27.9], [5.29, 6.38, 27.01], [1.72, 6.34, 26.78], [7.13, 7.18, 27.22], [3.45, 0.08, 27.02], [0.79, 9.41, 26.58], [4.6, 8.15, 26.44]], "relaxed_positions_A": [[5.52, 7.59, 6.74], [1.72, 7.59, 6.74], [3.62, 8.93, 7.05], [7.24, 8.69, 6.94], [1.47, 10.15, 7.08], [5.76, 10.15, 7.08], [1.82, 6.45, 8.75], [5.42, 6.45, 8.75], [1.73, 1.21, 8.6], [5.51, 1.21, 8.6], [3.62, 7.94, 8.84], [7.24, 5.31, 8.8], [7.24, 2.2, 8.53], [3.62, 0.84, 8.09], [7.24, 8.06, 8.81], [3.62, 5.1, 8.59], [1.66, 0.01, 10.23], [2.06, 2.61, 10.05], [5.17, 2.61, 10.05], [5.58, 0.01, 10.23], [7.24, 3.9, 10.36], [3.62, 8.85, 10.74], [0.0, 9.01, 10.55], [3.62, 3.92, 10.28], [5.68, 7.73, 10.86], [5.18, 5.11, 10.79], [2.05, 5.11, 10.79], [1.56, 7.73, 10.86], [5.41, 1.36, 12.31], [1.83, 1.36, 12.3], [5.45, 6.37, 12.35], [1.79, 6.37, 12.35], [7.24, 2.58, 12.28], [3.62, 0.04, 12.38], [3.62, 7.31, 12.38], [7.24, 5.46, 12.36], [3.62, 2.96, 12.24], [0.0, 9.95, 12.32], [5.19, 5.12, 13.91], [5.67, 7.68, 13.91], [1.57, 7.68, 13.91], [2.05, 5.12, 13.91], [3.62, 8.96, 14.15], [0.0, 3.84, 14.15], [3.62, 3.84, 14.15], [0.0, 8.96, 14.15], [2.05, 2.56, 14.39], [1.57, 0.0, 14.39], [5.67, 10.24, 14.39], [5.19, 2.56, 14.39], [1.81, 6.4, 15.96], [5.43, 6.4, 15.96], [1.81, 1.28, 15.96], [5.43, 1.28, 15.96], [3.62, 7.68, 15.96], [0.0, 5.12, 15.96], [0.0, 2.22, 15.96], [3.62, 0.34, 15.96], [0.0, 8.02, 15.96], [3.62, 4.78, 15.96], [1.57, 0.0, 17.53], [2.05, 2.56, 17.53], [5.19, 2.56, 17.53], [5.67, 0.0, 17.53], [0.0, 3.84, 17.77], [3.62, 8.96, 17.77], [0.0, 8.96, 17.77], [3.62, 3.84, 17.77], [5.67, 7.68, 18.01], [5.19, 5.12, 18.01], [2.05, 5.12, 18.01], [1.57, 7.68, 18.01], [5.42, 1.29, 19.58], [1.82, 1.29, 19.52], [5.43, 6.4, 19.55], [1.81, 6.4, 19.58], [7.24, 2.54, 19.56], [3.62, 10.24, 19.56], [3.62, 7.36, 19.58], [0.0, 5.47, 19.54], [3.62, 2.87, 19.63], [0.02, 9.9, 19.58], [5.18, 5.05, 21.02], [5.68, 7.68, 21.12], [1.57, 7.68, 21.16], [2.08, 5.07, 21.05], [3.62, 8.93, 21.35], [7.24, 3.91, 21.37], [3.63, 3.85, 21.49], [0.01, 8.97, 21.38], [2.01, 2.63, 21.74], [1.6, 10.24, 21.65], [5.68, 0.01, 21.63], [5.18, 2.57, 21.8], [1.87, 6.21, 23.23], [5.37, 6.29, 22.98], [1.78, 1.3, 23.17], [5.46, 1.21, 23.26], [3.66, 7.81, 23.2], [0.01, 5.34, 22.82], [7.22, 2.06, 23.36], [3.64, 0.33, 23.17], [7.18, 8.21, 23.24], [3.64, 4.97, 23.21], [2.04, 0.68, 25.02], [5.66, 10.0, 25.0], [3.39, 9.11, 24.86], [6.99, 8.34, 25.15], [5.92, 6.6, 25.07], [1.74, 7.59, 25.13], [4.41, 2.39, 43.57], [0.81, 4.89, 43.56], [0.05, 6.2, 42.41], [3.67, 6.2, 42.41], [1.85, 1.97, 42.5], [5.47, 5.31, 42.51], [2.83, 4.52, 41.53], [6.45, 2.75, 41.54], [0.3, 5.35, 40.63], [3.92, 1.92, 40.62], [3.2, 3.63, 39.78], [6.82, 3.64, 39.79], [5.01, 4.5, 39.8], [1.39, 2.77, 39.8], [6.1, 1.95, 38.96], [2.48, 5.32, 38.96], [3.59, 2.77, 37.99], [-0.04, 4.5, 37.99], [6.48, 6.2, 37.18], [2.86, 6.19, 37.18], [1.05, 1.94, 37.19], [4.67, 5.33, 37.19], [2.13, 4.5, 36.38], [5.75, 2.77, 36.38], [6.89, 5.33, 35.42], [3.26, 1.94, 35.42], [2.54, 3.64, 34.61], [6.16, 3.63, 34.61], [4.35, 4.5, 34.62], [0.73, 2.77, 34.61], [5.43, 1.94, 33.81], [1.81, 5.33, 33.81], [2.95, 2.77, 32.85], [6.56, 4.5, 32.85], [5.84, 6.2, 32.04], [2.22, 6.19, 32.04], [0.41, 1.94, 32.04], [4.03, 5.33, 32.04], [1.49, 4.5, 31.24], [5.11, 2.77, 31.24], [6.28, 5.26, 30.31], [2.68, 1.98, 30.32], [1.93, 3.62, 29.4], [5.54, 3.63, 29.39], [3.73, 4.5, 29.38], [0.11, 2.76, 29.38], [4.85, 2.02, 28.35], [1.32, 5.25, 28.43], [2.31, 2.74, 27.58], [5.94, 4.56, 27.6], [5.3, 0.94, 26.64], [1.6, 0.93, 26.95], [7.08, 1.82, 26.61], [3.54, 5.53, 26.52], [1.32, 5.08, 25.23], [4.81, 2.19, 25.09], [4.41, 7.51, 43.57], [0.81, 10.01, 43.56], [0.05, 1.08, 42.41], [3.67, 1.08, 42.41], [1.85, 7.09, 42.5], [5.47, 0.19, 42.51], [2.83, 9.64, 41.53], [6.45, 7.87, 41.54], [0.3, 0.23, 40.63], [3.92, 7.04, 40.62], [3.2, 8.75, 39.78], [6.82, 8.76, 39.79], [5.01, 9.62, 39.8], [1.39, 7.89, 39.8], [6.1, 7.07, 38.96], [2.48, 0.2, 38.96], [3.59, 7.89, 37.99], [-0.04, 9.62, 37.99], [6.48, 1.08, 37.18], [2.86, 1.07, 37.18], [1.05, 7.06, 37.19], [4.67, 0.21, 37.19], [2.13, 9.62, 36.38], [5.75, 7.89, 36.38], [6.89, 0.21, 35.42], [3.26, 7.06, 35.42], [2.54, 8.76, 34.61], [6.16, 8.75, 34.61], [4.35, 9.62, 34.62], [0.73, 7.89, 34.61], [5.43, 7.06, 33.81], [1.81, 0.21, 33.81], [2.95, 7.89, 32.85], [6.56, 9.62, 32.85], [5.84, 1.08, 32.04], [2.22, 1.07, 32.04], [0.41, 7.06, 32.04], [4.03, 0.21, 32.04], [1.49, 9.62, 31.24], [5.11, 7.89, 31.24], [6.21, 0.24, 30.26], [2.57, 7.04, 30.26], [1.9, 8.79, 29.52], [5.51, 8.75, 29.52], [3.71, 9.64, 29.51], [0.09, 7.92, 29.57], [4.82, 6.94, 28.89], [1.26, 0.38, 28.9], [2.43, 7.86, 27.84], [5.99, 9.75, 27.85], [5.29, 6.39, 26.96], [1.73, 6.34, 26.71], [7.15, 7.21, 27.14], [3.46, 0.06, 26.95], [0.77, 9.42, 26.56], [4.54, 8.14, 26.39]], "largest_force_eV_per_A": 0.04}, "notes_on_the_results": {"known_limit": "An outer plane is only partly filled on Lu₂Sn₂O₇(110) (which keeps LuSnO₂ of a plane of Lu₂Sn₂O₄). Such a face's bare levels may be far from a real surface's, and so may the line-up where the crystals hardly bond. The comparison with measurements didn't count these among its partly filled polar planes. The crystals have begun to react or mix, which the values include, where atoms have lost at least half of their shortest bonds to their own crystal and are bonded to the other: 1 O of Lu₂Sn₂O₇ (from Sn to Ir). Where our DFT code holds a lanthanide's 4f shell in the core, it uses pslibrary's PAW files with an added f projector. That projector was set by agreement with VASP, so a repeat in VASP isn't wholly independent. Where a line on other endings gives only their values, their warnings weren't printed. Such an ending may have a field, charge in its bands, next to no gap or rearranged atoms, as about half of those in a test of junctions did. Our DFT code often warns that a k-mesh, which is shifted off Γ, lacks the crystal's symmetry. For 107 bulk crystals with that warning, the HSE06 gaps were within 0.1 eV of VASP's. Its effect on the slabs is untested.", "warnings": ["Alone, the slab of IrF₃ has states deep in its gap, as a face that isn't fully reconstructed does. Its bare levels, the dipole and the work may therefore be far from a real surface's.", "The joined cell has rearranged, moving an atom of F in IrF₃ by 1.2 Å, and another search could end elsewhere."]}, "run_times": ["structure search with the learned potential PET-MAD and D3 (222 atoms): 1,103 s on 16 vCPUs (AMD EPYC).", "r²SCAN+rVV10 potentials and edges of a bulk crystal in our DFT code (22 atoms): 13 s on 16 vCPUs (Intel Xeon).", "HSE06 band edges of a bulk crystal in our DFT code (22 atoms): 126 s on 60 vCPUs (AMD EPYC).", "r²SCAN+rVV10 potentials and edges of a bulk crystal in our DFT code (8 atoms): 5 s on 16 vCPUs (AMD EPYC).", "HSE06 band edges of a bulk crystal in our DFT code (8 atoms): 9 s on 16 vCPUs (AMD EPYC).", "r²SCAN+rVV10 relaxation of a slab in our DFT code, 3 runs (110 to 222 atoms): 251 to 5,039 s each on 16 vCPUs (AMD EPYC, Intel Xeon).", "r²SCAN+rVV10 single point of a slab in our DFT code, 3 runs (110 to 222 atoms): 132 to 1,725 s each on 16 vCPUs (AMD EPYC).", "r²SCAN+rVV10 relaxation of a slab in our DFT code, 2 runs (112 atoms): 106 to 286 s each on 16 vCPUs (AMD EPYC, Intel Xeon).", "r²SCAN+rVV10 single point of a slab in our DFT code, 2 runs (112 atoms): 58 to 61 s each on 16 vCPUs (AMD EPYC, Intel Xeon)."]}